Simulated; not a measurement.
{"formula": "La2Mn12GaGe11", "space_group": "Cm", "property": "orbital make-up of the electronic states", "method": {"name": "r²SCAN, with Löwdin's projections of the states", "program": "our DFT code", "known_error": "In our tests on 61 crystals, our DFT code and VASP agreed within 0.05 eV on a centre and 1 point on a share nine times in ten, but another choice of orbitals often changes a share by 10 to 60% of itself, and typically moves a centre by 0.1 eV, or by 0.3 for an early metal's d and 0.7 for a metal's p."}, "notes": ["Our DFT code projects the states on free atoms' orbitals, made orthogonal by Löwdin's method, and our own script averages over energy, so counts and shares are approximate.", "A shell's centre is the mean energy of the middle 80% of its filled states, over all its element's atoms, and its marks are the means around their 10% and 90% points. Its count includes its share of the bonds, so a formally empty shell has one too.", "Energies are from the Fermi level, and states are counted down to −12 eV, or −17 for La 5d, Ga 4s, Ga 4p, Ge 4s and Ge 4p. A shell may have gaps between its marks, so its centre is a mean and needn't be a level. Weight in a distant band can pull a mark far out, and the centre too.", "Densities of states are of both spins, and are converged to about 5%, except beside narrow peaks and in dips. Those at the Fermi level are averaged over about 0.1 eV, so beside a steep edge they take in its tail.", "The rest of the states lies in shells that aren't named, such as most elements' outer s, or in no orbital, as between the atoms. Most metals' empty p shells aren't projected on, so their neighbours' counts and shares take in part of that weight.", "The d shell of La is wide enough to take in part of the neighbours' states, so its weight in the filled states and at the Fermi level can be too high.", "The f shell of La is empty in the free atom, so its count is mixed in from other states, and its weight in the filled states and at the Fermi level depends much on the projection.", "The remaining notes are on the crystal's structure and ground state.", "r²SCAN can give a metal moments that are too large, or that the real one lacks, and can choose the wrong order.", "r²SCAN's large moments on Mn made several metals' volumes over 5% too large in our tests."], "values": {"filled_shells": {"La 5d": {"electrons_per_atom": 2.6, "centre_eV": -3.11, "lower_mark_eV": -8.6, "upper_mark_eV": -0.5}, "La 4f": {"electrons_per_atom": 0.2, "centre_eV": -2.03, "lower_mark_eV": -5.4, "upper_mark_eV": -0.3}, "Mn 3d": {"electrons_per_atom": 5.7, "centre_eV": -2.9, "lower_mark_eV": -4.5, "upper_mark_eV": -0.9}, "Ga 4s": {"electrons_per_atom": 1.3, "centre_eV": -6.1, "lower_mark_eV": -9.4, "upper_mark_eV": -2.5}, "Ga 4p": {"electrons_per_atom": 2.3, "centre_eV": -3.04, "lower_mark_eV": -9.1, "upper_mark_eV": -0.7}, "Ge 4s": {"electrons_per_atom": 1.5, "centre_eV": -8.89, "lower_mark_eV": -11.0, "upper_mark_eV": -4.2}, "Ge 4p": {"electrons_per_atom": 3.0, "centre_eV": -3.33, "lower_mark_eV": -6.9, "upper_mark_eV": -0.9}}, "states_at_the_fermi_level_per_eV_per_atom": 0.35, "mean_states_per_eV_per_atom_in_ranges_from_the_fermi_level": {"−1.5 to 0 eV": 0.57, "−0.3 to 0 eV": 0.44, "0 to 0.3 eV": 0.45, "0 to 1.5 eV": 0.69}, "shares_at_the_fermi_level_percent": {"Mn 3d": 55, "Ge 4p": 21, "La 5d": 10, "Ge 4s": 3, "Ga 4p": 2, "La 4f": 1, "the rest": 7}, "states_at_the_fermi_level_per_eV_per_atom_of_its_element": {"La 5d": 0.45, "La 4f": 0.057, "Mn 3d": 0.41, "Ga 4s": 0.024, "Ga 4p": 0.19, "Ge 4s": 0.027, "Ge 4p": 0.17}}, "structure": {"cell": {"a": 9.53, "b": 5.528, "c": 16.438, "beta": 90.06}, "sites": [["La", "2a", 0, 0, 0], ["La", "2a", 0.001, 0, 0.4992], ["Mn", "2a", 0.4985, 0, 0.1299], ["Mn", "2a", 0.498, 0, 0.8667], ["Mn", "2a", 0.4989, 0, 0.3678], ["Mn", "2a", 0.499, 0, 0.6274], ["Mn", "4b", 0.2497, 0.2496, 0.1244], ["Mn", "4b", 0.2502, 0.2499, 0.3731], ["Mn", "4b", 0.25, 0.25, 0.873], ["Mn", "4b", 0.2513, 0.2501, 0.6221], ["Ga", "2a", 0.0026, 0, 0.6768], ["Ge", "2a", 0.0035, 0, 0.1751], ["Ge", "2a", 0.0037, 0, 0.3237], ["Ge", "2a", 0.0042, 0, 0.8245], ["Ge", "2a", 0.3205, 0, 0.7466], ["Ge", "2a", 0.3221, 0, 0.2488], ["Ge", "2a", 0.3352, 0, 0.4979], ["Ge", "2a", 0.3351, 0, 0.9992], ["Ge", "2a", 0.6619, 0, 0.9993], ["Ge", "2a", 0.6628, 0, 0.4982], ["Ge", "2a", 0.6752, 0, 0.2488], ["Ge", "2a", 0.6751, 0, 0.7462]], "relaxed_in": "r²SCAN", "starting_structure": "a guess, made by putting other elements into another crystal's structure, and relaxing or resizing it with learned potentials"}, "ground_state": {"method": "r²SCAN", "program": "our DFT code", "energy_above_hull_meV_per_atom": 106, "magnetic_order": "antiferromagnetic"}, "notes_on_the_results": {"notes": ["Within 1.5 eV of the Fermi level the density of states, per eV and atom and averaged over about 0.1 eV, is highest (0.86) at +1.40 eV. Within 1.5 eV of the Fermi level it is lowest (0.35) at the Fermi level.", "The remaining notes are on the crystal's structure and ground state.", "The crystal's structure is within 0.1 Å of space group Cmm2.", "The crystal's relaxation began in space group P6mm with 26 atoms in the primitive cell, and didn't keep that symmetry."]}, "run_times": {"this_property": ["Our DFT code, r²SCAN single point with density of states (52 atoms, 84 k-points, 336-point k-mesh for the density of states, spin-polarised): 74 min on 16 vCPUs (Intel Xeon)."]}}